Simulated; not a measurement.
{"property": "migration barrier, by several methods", "host": "LiH", "host_structure": "rock-salt", "defect": "vacancy of H", "charge": 1, "unpaired_electrons": 0, "definition": "One hop of an atom of H into the fully charged vacancy, over the shortest distance between two sites of that element (in r²SCAN's perfect crystal, 2.83 Å), counted from the lower of its two ends. It had one elastic band, and no other path or form was sought, so it needn't be the barrier to long-range diffusion. That charge needn't be the stable one.", "in_every_method": "The structures are r²SCAN's, in fixed supercells on the host's r²SCAN lattice, and the other methods' values are at those. A method shares the doubts of those that it builds on. There is no zero-point, thermal or spin–orbit term, and the two functionals have no added dispersion term. The supercells have no spin polarisation. A charged cell has a uniform background, and no correction, which would nearly cancel in a barrier.", "check_against_measurements": "The measured barriers were in cubic halides, LiH, MgO and SrTiO₃, and all but one were under 1 eV, so they say little of other oxides, nitrides or higher charges, whose errors may be several times as large.", "methods": [{"method": "r²SCAN", "program": "dft", "how": "Plane-wave PAW DFT at 520 eV, in 216 sites. The structures were relaxed with Γ alone, and the value is from single points with one mean-value k-point.", "known_error": "It missed 18 measured barriers of vacancies in simple salts and oxides by 0.10 eV on average (at worst 0.34 too low).", "barrier_eV": 0.54, "energies_of_the_band's_images_as_relaxed_eV": [0.0, 0.12, 0.4, 0.53, 0.4, 0.12, 0.0]}, {"method": "HSE06", "program": "dft", "how": "r²SCAN's value, plus the change from r²SCAN to HSE06 in self-consistent single points, in 64 sites at 520 eV with one mean-value k-point.", "known_error": "It missed 18 measured barriers of vacancies in simple salts and oxides by 0.12 eV on average (at worst 0.38 too low).", "barrier_eV": 0.54}, {"method": "RPA+ on r²SCAN's orbitals", "program": "dft", "how": "r²SCAN's value, plus the change from r²SCAN to exact exchange with random-phase correlation and a local short-range correction, evaluated once on r²SCAN's orbitals. That is for the whole cell of 64 sites at 500 eV, without the cores' correlation, at the one k-point (½, ½, 0).", "known_error": "It missed 18 measured barriers of vacancies in simple salts and oxides by 0.09 eV on average (at worst 0.33 too low). Another k-point moved its change by up to 0.24 eV in a test with a small gap, and by 0.03 or less in four others.", "barrier_eV": 0.56, "each_run_with_its_scf": ["0.6 minutes on 32 vCPUs, with 14 GiB", "0.7 minutes on 32 vCPUs, with 14 GiB"]}, {"method": "RPA+ on HSE06's orbitals", "program": "dft", "how": "HSE06's value, plus the change from HSE06 to exact exchange with random-phase correlation and a local short-range correction, evaluated once on HSE06's orbitals. That is for the whole cell of 64 sites at 500 eV, without the cores' correlation, at the one k-point (½, ½, 0).", "known_error": "It missed 18 measured barriers of vacancies in simple salts and oxides by 0.09 eV on average (at worst 0.34 too low). Other k-points moved its change by up to 0.05 eV in five hops in Si and Ge.", "barrier_eV": 0.56, "each_run_with_its_scf": ["0.9 minutes on 32 vCPUs, with 14 GiB", "0.8 minutes on 32 vCPUs, with 14 GiB"]}, {"method": "CCSD(T) embedded in RPA+", "program": "dft", "how": "The value in RPA+ on HSE06's orbitals, plus the change when coupled cluster with singles, doubles and perturbative triples replaces it for 60 electrons on and around 14 H and 16 Li, in the same cell and at the same k-point. It keeps about 8 to 11 virtual natural orbitals for each occupied one, with an MP2 correction for more. The rest of the crystal stays in RPA+.", "known_error": "It missed 18 measured barriers of vacancies in simple salts and oxides by 0.09 eV on average (at worst 0.34 too low). A larger region or more virtual orbitals moved it by up to 0.03 eV in five simple closed-shell hops.", "barrier_eV": 0.57, "each_run_with_its_scf_and_rpa": ["10.5 minutes on 32 vCPUs, with 37 GiB", "11.6 minutes on 32 vCPUs, with 35 GiB"]}], "warnings_in_those_runs": {"correlation_precision": "With these settings, the correlated method runs partly below double precision."}, "structures": {"about": "r²SCAN's places in the smaller cell, in Å, of the atoms near the change, at the minimum and then at the saddle, where like atoms are paired by nearness. A star marks CCSD(T)'s region.", "unit_cell_ang": [[4.005, 0.0, 0.0], [0.0, 4.005, 0.0], [0.0, 0.0, 4.005]], "supercell_ang": [[8.009, 0.0, 0.0], [0.0, 8.009, 0.0], [0.0, 0.0, 8.009]], "atoms": ["H* 0.00 0.00 0.00 → 0.96 -0.02 0.96", "Li* 1.96 0.00 -0.23 → 2.15 0.00 -0.23", "Li* -0.23 0.00 1.96 → -0.23 0.00 2.15", "Li* -0.03 1.99 -0.03 → 0.03 2.06 0.03", "Li* -0.04 -2.00 -0.04 → 0.03 -2.05 0.03", "Li* -2.04 0.00 -0.07 → -2.19 0.00 -0.05", "Li* -0.07 0.00 -2.04 → -0.05 0.00 -2.19", "Li* 1.96 -2.19 1.96 → 1.89 -2.05 1.89", "Li* 1.96 2.19 1.96 → 1.90 2.06 1.90", "H* 1.96 -1.96 0.00 → 2.02 -2.06 -0.10", "H* 0.00 -1.96 1.96 → -0.10 -2.06 2.02", "H* 1.96 1.96 0.00 → 2.01 2.05 -0.09", "H* 0.00 1.96 1.96 → -0.09 2.05 2.01", "H* -2.04 0.00 1.96 → -2.05 0.00 1.95", "H* 1.96 0.00 -2.04 → 1.95 0.00 -2.05", "H* -2.04 1.99 -0.03 → -1.99 1.94 -0.02", "H* -0.03 1.99 -2.04 → -0.02 1.94 -1.99", "H* -2.04 -1.99 -0.03 → -1.99 -1.95 -0.02", "H* -0.03 -1.99 -2.04 → -0.02 -1.95 -1.99", "H* -2.04 0.00 -2.04 → -2.01 0.00 -2.01", "H* 3.92 0.00 0.00 → 3.97 0.00 -0.02", "H* 0.00 0.00 3.92 → -0.02 0.00 3.97", "Li* 4.15 0.00 1.96 → 4.11 0.00 1.97", "Li* 1.96 0.00 4.15 → 1.97 0.00 4.11", "Li* 1.96 2.03 -2.04 → 1.97 2.04 -2.05", "Li* -2.04 2.03 1.96 → -2.05 2.04 1.97", "Li* -2.04 -2.04 1.96 → -2.05 -2.04 1.97", "Li* 1.96 -2.04 -2.04 → 1.97 -2.04 -2.05", "Li* -2.04 2.01 -2.04 → -2.02 2.00 -2.02", "Li* -2.04 -2.01 -2.04 → -2.02 -2.01 -2.02"]}, "run_times": ["r²SCAN relaxation of the crystal, in the DFT code (8 atoms): 8 s on 16 vCPUs (AMD EPYC).", "r²SCAN relaxation, in the DFT code, 4 runs (63 to 215 atoms): 7 to 16 s each on 16 vCPUs (AMD EPYC).", "r²SCAN elastic band, in the DFT code, 2 runs (63 to 215 atoms): 14 to 36 s each on 32 vCPUs (AMD EPYC).", "r²SCAN single point, in the DFT code, 4 runs (63 to 215 atoms): 5 to 11 s each on 16 vCPUs (AMD EPYC).", "HSE06 single point, in the DFT code, 2 runs (63 atoms): 11 to 12 s each on 16 vCPUs (AMD EPYC).", "RPA+ single point on r²SCAN's orbitals, in the DFT code, 2 runs (63 atoms): 39 to 45 s each on 32 vCPUs (AMD EPYC).", "RPA+ single point on HSE06's orbitals, in the DFT code, 2 runs (63 atoms): 46 to 57 s each on 32 vCPUs (AMD EPYC).", "CCSD(T) within RPA+ single point on HSE06's orbitals, in the DFT code, 2 runs (63 atoms): 632 to 698 s each on 32 vCPUs (AMD EPYC)."]}